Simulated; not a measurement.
{"series": "Diffusion of Ge in place of Si, with one Si vacancy, along grain boundaries of WSi2 (C11b)", "what_changes": "the boundary", "about": "These values are gathered from the members' own records, and the series may have further members that aren't given here. A pair of members is compared in the methods that have both. The methods disagree on it if two put it in opposite orders, each by more than any stated margin, and it's otherwise too close to tell if one is within that margin. Signs are counted likewise. A percentage is null where the mean size is within the margin. Agreement between methods doesn't show that they're right.", "quantities": [{"quantity": "migration barrier in the easiest direction, in eV", "methods_and_checks": ["r²SCAN forms and saddles in the DFT code, from a learned potential's search, with the other methods as single points on those structures, scaled to their own lattices. They're at 0 K, with one defect in a small periodic cell. Each migration barrier counts from the lowest state in its own cell, so a boundary that binds the mover can have a higher one than the crystal and still carry more. A migration barrier leaves out the cost of forming the defect. Antisites weren't sought beside a guest, while one of the host's own defects stands for any small group that was found with that atom less or more. Too few measurements could be compared to pass or fail our migration barriers in conducting compounds. The mean error of r²SCAN was 1.56 eV for 3 loosely measured activation energies of guests in films of TiN (205% of their size, with all of ours too high). Such measurements disagree widely, and a film may have open gaps between its grains."], "members": [{"member": "(211) twin boundary", "r²SCAN": 1.61, "PBEsol": 1.82, "RPBE": 1.65}, {"member": "(112)[1-10] symmetric tilt boundary", "r²SCAN": 1.75, "PBEsol": 1.76, "RPBE": 1.69}, {"member": "(114)[1-10] symmetric tilt boundary", "r²SCAN": 1.87, "PBEsol": 1.9, "RPBE": 1.79}], "agreement": {"margin": 0.05, "all methods": {"on_each_member's_sign": {"agree": 3, "disagree": 0}, "on_each_pair's_order": {"agree": 2, "disagree": 1}}, "PBEsol against r²SCAN": {"on_each_member's_sign": {"agree": 3, "disagree": 0}, "on_each_pair's_order": {"agree": 2, "disagree": 1}, "mean_difference": 0.0833, "mean_absolute_difference_as_percent_of_the_mean_size": 4.8, "mean_absolute_difference_in_changes_between_members_as_percent_of_their_mean_size": 76.9}, "RPBE against r²SCAN": {"on_each_member's_sign": {"agree": 3, "disagree": 0}, "on_each_pair's_order": {"agree": 2, "disagree": 0, "too_close_to_tell": 1}, "mean_difference": -0.0333, "mean_absolute_difference_as_percent_of_the_mean_size": 3.4, "mean_absolute_difference_in_changes_between_members_as_percent_of_their_mean_size": 46.2}}}, {"quantity": "segregation energy of the lowest state, in eV (negative where it's bound)", "methods_and_checks": [{"for": ["(211) twin boundary", "(114)[1-10] symmetric tilt boundary"], "about": "r²SCAN forms and saddles in the DFT code, from a learned potential's search, with the other methods as single points on those structures, scaled to their own lattices. They're at 0 K, with one defect in a small periodic cell. Each migration barrier counts from the lowest state in its own cell, so a boundary that binds the mover can have a higher one than the crystal and still carry more. A migration barrier leaves out the cost of forming the defect. Antisites weren't sought beside a guest, while one of the host's own defects stands for any small group that was found with that atom less or more. Too few measurements could be compared to pass or fail our migration barriers in conducting compounds. The mean error of r²SCAN was 1.56 eV for 3 loosely measured activation energies of guests in films of TiN (205% of their size, with all of ours too high). Such measurements disagree widely, and a film may have open gaps between its grains. The perfect crystal's energy, from which a segregation energy counts, is corrected to a cell of 432 sites, by a method's own change there, or else by that of r²SCAN (or RPBE, for RPBE+D4). In MoSi2 and WSi2 a defect's energy can converge slowly with the cell's size. So a weak binding's sign may differ at a lower coverage. "}, {"for": ["(112)[1-10] symmetric tilt boundary"], "about": "r²SCAN forms and saddles in the DFT code, from a learned potential's search, with the other methods as single points on those structures, scaled to their own lattices. They're at 0 K, with one defect in a small periodic cell. Each migration barrier counts from the lowest state in its own cell, so a boundary that binds the mover can have a higher one than the crystal and still carry more. A migration barrier leaves out the cost of forming the defect. Antisites weren't sought beside a guest, while one of the host's own defects stands for any small group that was found with that atom less or more. Too few measurements could be compared to pass or fail our migration barriers in conducting compounds. The mean error of r²SCAN was 1.56 eV for 3 loosely measured activation energies of guests in films of TiN (205% of their size, with all of ours too high). Such measurements disagree widely, and a film may have open gaps between its grains. In MoSi2 and WSi2 a defect's energy can converge slowly with the cell's size. So a weak binding's sign may differ at a lower coverage. For Si sites at this twin the two cells' errors mostly cancel, so the perfect crystal's usual cell is kept. "}], "members": [{"member": "(211) twin boundary", "r²SCAN": -0.78, "PBEsol": -0.88, "RPBE": -0.77}, {"member": "(112)[1-10] symmetric tilt boundary", "r²SCAN": -1.75, "PBEsol": -1.85, "RPBE": -1.66}, {"member": "(114)[1-10] symmetric tilt boundary", "r²SCAN": -2.02, "PBEsol": -2.08, "RPBE": -1.9}], "agreement": {"margin": 0.05, "all methods": {"on_each_member's_sign": {"agree": 3, "disagree": 0}, "on_each_pair's_order": {"agree": 3, "disagree": 0}}, "PBEsol against r²SCAN": {"on_each_member's_sign": {"agree": 3, "disagree": 0}, "on_each_pair's_order": {"agree": 3, "disagree": 0}, "mean_difference": -0.0867, "mean_absolute_difference_as_percent_of_the_mean_size": 5.7, "mean_absolute_difference_in_changes_between_members_as_percent_of_their_mean_size": 3.2}, "RPBE against r²SCAN": {"on_each_member's_sign": {"agree": 3, "disagree": 0}, "on_each_pair's_order": {"agree": 3, "disagree": 0}, "mean_difference": 0.0733, "mean_absolute_difference_as_percent_of_the_mean_size": 4.8, "mean_absolute_difference_in_changes_between_members_as_percent_of_their_mean_size": 8.9}}}, {"quantity": "migration barrier in the easiest direction less the perfect crystal's, in eV", "methods_and_checks": ["r²SCAN forms and saddles in the DFT code, from a learned potential's search, with the other methods as single points on those structures, scaled to their own lattices. They're at 0 K, with one defect in a small periodic cell. Each migration barrier counts from the lowest state in its own cell, so a boundary that binds the mover can have a higher one than the crystal and still carry more. A migration barrier leaves out the cost of forming the defect. Antisites weren't sought beside a guest, while one of the host's own defects stands for any small group that was found with that atom less or more. Too few measurements could be compared to pass or fail our migration barriers in conducting compounds. The mean error of r²SCAN was 1.56 eV for 3 loosely measured activation energies of guests in films of TiN (205% of their size, with all of ours too high). Such measurements disagree widely, and a film may have open gaps between its grains."], "members": [{"member": "(211) twin boundary", "r²SCAN": 0.79, "PBEsol": 1.0, "RPBE": 0.9}, {"member": "(112)[1-10] symmetric tilt boundary", "r²SCAN": 0.93, "PBEsol": 0.94, "RPBE": 0.94}, {"member": "(114)[1-10] symmetric tilt boundary", "r²SCAN": 1.05, "PBEsol": 1.08, "RPBE": 1.04}], "agreement": {"margin": 0.05, "all methods": {"on_each_member's_sign": {"agree": 3, "disagree": 0}, "on_each_pair's_order": {"agree": 2, "disagree": 1}}, "PBEsol against r²SCAN": {"on_each_member's_sign": {"agree": 3, "disagree": 0}, "on_each_pair's_order": {"agree": 2, "disagree": 1}, "mean_difference": 0.0833, "mean_absolute_difference_as_percent_of_the_mean_size": 9.0, "mean_absolute_difference_in_changes_between_members_as_percent_of_their_mean_size": 76.9}, "RPBE against r²SCAN": {"on_each_member's_sign": {"agree": 3, "disagree": 0}, "on_each_pair's_order": {"agree": 2, "disagree": 0, "too_close_to_tell": 1}, "mean_difference": 0.0367, "mean_absolute_difference_as_percent_of_the_mean_size": 4.7, "mean_absolute_difference_in_changes_between_members_as_percent_of_their_mean_size": 46.2}}}, {"quantity": "activation energy of that mover's dilute flux in the easiest direction less the perfect crystal's, in eV (with the segregation energy counted)", "methods_and_checks": [{"for": ["(112)[1-10] symmetric tilt boundary"], "about": "r²SCAN forms and saddles in the DFT code, from a learned potential's search, with the other methods as single points on those structures, scaled to their own lattices. They're at 0 K, with one defect in a small periodic cell. Each migration barrier counts from the lowest state in its own cell, so a boundary that binds the mover can have a higher one than the crystal and still carry more. A migration barrier leaves out the cost of forming the defect. Antisites weren't sought beside a guest, while one of the host's own defects stands for any small group that was found with that atom less or more. Too few measurements could be compared to pass or fail our migration barriers in conducting compounds. The mean error of r²SCAN was 1.56 eV for 3 loosely measured activation energies of guests in films of TiN (205% of their size, with all of ours too high). Such measurements disagree widely, and a film may have open gaps between its grains. In MoSi2 and WSi2 a defect's energy can converge slowly with the cell's size. So a weak binding's sign may differ at a lower coverage. For Si sites at this twin the two cells' errors mostly cancel, so the perfect crystal's usual cell is kept. "}, {"for": ["(114)[1-10] symmetric tilt boundary"], "about": "r²SCAN forms and saddles in the DFT code, from a learned potential's search, with the other methods as single points on those structures, scaled to their own lattices. They're at 0 K, with one defect in a small periodic cell. Each migration barrier counts from the lowest state in its own cell, so a boundary that binds the mover can have a higher one than the crystal and still carry more. A migration barrier leaves out the cost of forming the defect. Antisites weren't sought beside a guest, while one of the host's own defects stands for any small group that was found with that atom less or more. Too few measurements could be compared to pass or fail our migration barriers in conducting compounds. The mean error of r²SCAN was 1.56 eV for 3 loosely measured activation energies of guests in films of TiN (205% of their size, with all of ours too high). Such measurements disagree widely, and a film may have open gaps between its grains. The perfect crystal's energy, from which a segregation energy counts, is corrected to a cell of 432 sites, by a method's own change there, or else by that of r²SCAN (or RPBE, for RPBE+D4). In MoSi2 and WSi2 a defect's energy can converge slowly with the cell's size. So a weak binding's sign may differ at a lower coverage. "}], "members": [{"member": "(112)[1-10] symmetric tilt boundary", "r²SCAN": -0.82, "PBEsol": -0.91, "RPBE": -0.72}, {"member": "(114)[1-10] symmetric tilt boundary", "r²SCAN": -0.97, "PBEsol": -0.99, "RPBE": -0.87}], "agreement": {"margin": 0.05, "all methods": {"on_each_member's_sign": {"agree": 2, "disagree": 0}, "on_each_pair's_order": {"agree": 1, "disagree": 0}}, "PBEsol against r²SCAN": {"on_each_member's_sign": {"agree": 2, "disagree": 0}, "on_each_pair's_order": {"agree": 1, "disagree": 0}, "mean_difference": -0.055, "mean_absolute_difference_as_percent_of_the_mean_size": 6.1, "mean_absolute_difference_in_changes_between_members_as_percent_of_their_mean_size": 46.7}, "RPBE against r²SCAN": {"on_each_member's_sign": {"agree": 2, "disagree": 0}, "on_each_pair's_order": {"agree": 1, "disagree": 0}, "mean_difference": 0.1, "mean_absolute_difference_as_percent_of_the_mean_size": 11.2, "mean_absolute_difference_in_changes_between_members_as_percent_of_their_mean_size": 0.0}}}]}